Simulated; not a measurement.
{"series": "added HBr (1/2 for each (1×1) cell), on bare (110) faces of the class: oxide", "what_changes": "the material, and with it the slab's cell and thickness", "about": "These values are gathered from the members' own records, and the series may have further members that aren't given here. A pair of members is compared in the methods that have both. The methods disagree on it if two put it in opposite orders, each by more than any stated margin, and it's otherwise too close to tell if one is within that margin. Signs are counted likewise. A percentage is null where the mean size is within the margin. Agreement between methods doesn't show that they're right.", "quantities": [{"quantity": "the mean energy of HBr(g) → HBr(surface, split or whole), in eV", "methods_and_checks": ["r²SCAN+rVV10, on the lowest structures that a search on learned potentials and DFT's relaxations found. A mean or a change counts from the starting surface. RPBE, rev-vdW-DF2 and HSE06 are single points on the r²SCAN+rVV10 structures and lattice, and of those only rev-vdW-DF2 has dispersion. The cell keeps the untreated lattice, so a modified layer can be strained. Energies have no zero-point, thermal or spin–orbit terms, and none is a barrier. These values haven't been checked against measurements."], "members": [{"member": "bare rutile GeO₂(110), at 2.8 per nm²", "note": "The added atoms lie on the surface, and break none of its back bonds. Still whole: 0 of the 3 HBr.", "r²SCAN+rVV10": -1.88, "RPBE": -0.94, "rev-vdW-DF2": -1.62, "HSE06": -1.51}, {"member": "bare rutile SnO₂(110), at 2.3 per nm²", "note": "The added atoms lie on the surface, and break none of its back bonds. Still whole: 0 of the 3 HBr.", "r²SCAN+rVV10": -2.59, "RPBE": -1.62, "rev-vdW-DF2": -2.24, "HSE06": -2.26}, {"member": "bare rutile TiO₂(110), at 2.6 per nm²", "note": "The added atoms lie on the surface, and break none of its back bonds. Still whole: 0 of the 3 HBr.", "r²SCAN+rVV10": -1.44, "RPBE": -0.54, "rev-vdW-DF2": -1.23, "HSE06": -1.07}], "agreement": {"margin": 0.03, "all methods": {"on_each_member's_sign": {"agree": 3, "disagree": 0}, "on_each_pair's_order": {"agree": 3, "disagree": 0}}, "RPBE against r²SCAN+rVV10": {"on_each_member's_sign": {"agree": 3, "disagree": 0}, "on_each_pair's_order": {"agree": 3, "disagree": 0}, "mean_difference": 0.937, "mean_absolute_difference_as_percent_of_the_mean_size": 47.5, "mean_absolute_difference_in_changes_between_members_as_percent_of_their_mean_size": 6.1}, "rev-vdW-DF2 against r²SCAN+rVV10": {"on_each_member's_sign": {"agree": 3, "disagree": 0}, "on_each_pair's_order": {"agree": 3, "disagree": 0}, "mean_difference": 0.273, "mean_absolute_difference_as_percent_of_the_mean_size": 13.9, "mean_absolute_difference_in_changes_between_members_as_percent_of_their_mean_size": 12.2}, "HSE06 against r²SCAN+rVV10": {"on_each_member's_sign": {"agree": 3, "disagree": 0}, "on_each_pair's_order": {"agree": 3, "disagree": 0}, "mean_difference": 0.357, "mean_absolute_difference_as_percent_of_the_mean_size": 18.1, "mean_absolute_difference_in_changes_between_members_as_percent_of_their_mean_size": 3.5}}}, {"quantity": "the rise of the vacuum level over the slab's inside, in eV", "methods_and_checks": ["r²SCAN+rVV10, on the lowest structures that a search on learned potentials and DFT's relaxations found. A mean or a change counts from the starting surface. RPBE, rev-vdW-DF2 and HSE06 are single points on the r²SCAN+rVV10 structures and lattice, and of those only rev-vdW-DF2 has dispersion. The cell keeps the untreated lattice, so a modified layer can be strained. Energies have no zero-point, thermal or spin–orbit terms, and none is a barrier. These values haven't been checked against measurements."], "members": [{"member": "bare rutile GeO₂(110), at 2.8 per nm²", "r²SCAN+rVV10": -0.29, "RPBE": -0.23, "rev-vdW-DF2": -0.32, "HSE06": -0.31}, {"member": "bare rutile SnO₂(110), at 2.3 per nm²", "r²SCAN+rVV10": -0.09, "RPBE": -0.02, "rev-vdW-DF2": -0.11, "HSE06": -0.11}, {"member": "bare rutile TiO₂(110), at 2.6 per nm²", "r²SCAN+rVV10": 0.47, "RPBE": 0.5, "rev-vdW-DF2": 0.38, "HSE06": 0.5}], "agreement": {"margin": 0.03, "all methods": {"on_each_member's_sign": {"agree": 2, "disagree": 0, "too_close_to_tell": 1}, "on_each_pair's_order": {"agree": 3, "disagree": 0}}, "RPBE against r²SCAN+rVV10": {"on_each_member's_sign": {"agree": 2, "disagree": 0, "too_close_to_tell": 1}, "on_each_pair's_order": {"agree": 3, "disagree": 0}, "mean_difference": 0.0533, "mean_absolute_difference_as_percent_of_the_mean_size": 18.8, "mean_absolute_difference_in_changes_between_members_as_percent_of_their_mean_size": 5.3}, "rev-vdW-DF2 against r²SCAN+rVV10": {"on_each_member's_sign": {"agree": 3, "disagree": 0}, "on_each_pair's_order": {"agree": 3, "disagree": 0}, "mean_difference": -0.0467, "mean_absolute_difference_as_percent_of_the_mean_size": 16.5, "mean_absolute_difference_in_changes_between_members_as_percent_of_their_mean_size": 9.2}, "HSE06 against r²SCAN+rVV10": {"on_each_member's_sign": {"agree": 3, "disagree": 0}, "on_each_pair's_order": {"agree": 3, "disagree": 0}, "mean_difference": -0.00333, "mean_absolute_difference_as_percent_of_the_mean_size": 8.2, "mean_absolute_difference_in_changes_between_members_as_percent_of_their_mean_size": 6.6}}}]}